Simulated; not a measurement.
{"formula": "Sc4AgAl3", "space_group": "P4/mmm", "property": "orbital make-up of the electronic states", "method": {"name": "r²SCAN, with Löwdin's projections of the states", "program": "our DFT code", "known_error": "In our tests on 61 crystals, our DFT code and VASP agreed within 0.05 eV on a centre and 1 point on a share nine times in ten, but another choice of orbitals often changes a share by 10 to 60% of itself, and typically moves a centre by 0.1 eV, or by 0.3 for an early metal's d and 0.7 for a metal's p."}, "notes": ["Our DFT code projects the states on free atoms' orbitals, made orthogonal by Löwdin's method, and our own script averages over energy, so counts and shares are approximate.", "A shell's centre is the mean energy of the middle 80% of its filled states, over all its element's atoms, and its marks are the means around their 10% and 90% points. Its count includes its share of the bonds, so a formally empty shell has one too.", "Energies are from the Fermi level, and states are counted down to −12 eV, or −17 for Sc 3d and Al 3p. A shell may have gaps between its marks, so its centre is a mean and needn't be a level. Weight in a distant band can pull a mark far out, and the centre too.", "Densities of states are of both spins, and are converged to about 5%, except beside narrow peaks and in dips. Those at the Fermi level are averaged over about 0.1 eV, so beside a steep edge they take in its tail.", "The rest of the states lies in shells that aren't named, such as most elements' outer s, or in no orbital, as between the atoms. Most metals' empty p shells aren't projected on, so their neighbours' counts and shares take in part of that weight.", "The d shell of Sc is wide enough to take in part of the neighbours' states, so its weight in the filled states and at the Fermi level can be too high."], "values": {"filled_shells": {"Sc 3d": {"electrons_per_atom": 1.9, "centre_eV": -1.87, "lower_mark_eV": -5.0, "upper_mark_eV": -0.3}, "Ag 4d": {"electrons_per_atom": 9.7, "centre_eV": -5.36, "lower_mark_eV": -5.8, "upper_mark_eV": -4.7}, "Al 3p": {"electrons_per_atom": 2.4, "centre_eV": -2.69, "lower_mark_eV": -5.8, "upper_mark_eV": -0.9}}, "states_at_the_fermi_level_per_eV_per_atom": 0.71, "mean_states_per_eV_per_atom_in_ranges_from_the_fermi_level": {"−1.5 to 0 eV": 0.52, "−0.3 to 0 eV": 0.49, "0 to 0.3 eV": 0.7, "0 to 1.5 eV": 1.13}, "shares_at_the_fermi_level_percent": {"Sc 3d": 72, "Al 3p": 12, "Ag 4d": 3, "the rest": 13}, "states_at_the_fermi_level_per_eV_per_atom_of_its_element": {"Sc 3d": 1.01, "Ag 4d": 0.18, "Al 3p": 0.23}}, "structure": {"cell": {"a": 3.393, "c": 13.516}, "sites": [["Sc", "2g", 0, 0, 0.127], ["Sc", "2g", 0, 0, 0.3769], ["Ag", "1c", 0.5, 0.5, 0], ["Al", "1d", 0.5, 0.5, 0.5], ["Al", "2h", 0.5, 0.5, 0.2528]], "relaxed_in": "r²SCAN", "starting_structure": "a guess, made by putting other elements into a known structure and scaling its cell"}, "ground_state": {"method": "r²SCAN", "program": "our DFT code", "energy_above_hull_meV_per_atom": 10, "magnetic_order": "none"}, "notes_on_the_results": {"notes": ["Within 1.5 eV of the Fermi level the density of states, per eV and atom and averaged over about 0.1 eV, is highest (1.49) at +1.25 eV. Within 1.5 eV of the Fermi level it is lowest (0.42) at −0.30 eV."]}, "run_times": {"this_property": ["Our DFT code, r²SCAN single point with density of states (8 atoms, 363 k-points, 1,805-point k-mesh for the density of states): 13 s on 16 vCPUs (Intel Xeon)."]}}